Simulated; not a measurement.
{"formula": "Pt13Ag3", "space_group": "Amm2", "property": "electric field gradients and quadrupole couplings", "method": {"name": "r²SCAN", "program": "dft", "known_error": "In our tests on 74 crystals, 83 quadrupole couplings of various elements lay typically 10% from the measured ones, and within 25% four times in five, though small ones can be far off."}, "notes": ["Spin–orbit coupling is left out, which can move the gradients at and beside Pt. In our tests it moved some heavy elements' by next to nothing, and Bi's in Bi₂Se₃ by over half."], "caution": "Some of these results are doubtful; see the notes after them.", "values": {"sites": null}, "structure": {"cell": {"a": 7.931, "b": 7.954, "c": 7.894}, "sites": [["Pt", "2a", 0, 0, 0.0001], ["Pt", "2a", 0, 0, 0.5], ["Pt", "2b", 0.5, 0, -0.001], ["Pt", "4c", 0.2503, 0, 0.7457], ["Pt", "4d", 0, 0.245, 0.7485], ["Pt", "4e", 0.5, 0.2583, 0.2475], ["Pt", "8f", 0.2487, 0.2552, 0.4989], ["Ag", "2b", 0.5, 0, 0.492], ["Ag", "4c", 0.2507, 0, 0.2522]], "relaxed_in": "r²SCAN", "starting_structure": "a guess, made by putting other elements into a known structure and scaling its cell"}, "ground_state": {"method": "r²SCAN", "program": "dft", "energy_above_hull_meV_per_atom": 42, "magnetic_order": "none"}, "notes_on_the_results": {"notes": ["The gradients are for atoms at rest. Vzz is the tensor's principal value of largest size, in 10²¹ V/m², and η its asymmetry. A site's number counts its element's sites in the structure's order. None is given as a value, since a gradient at Pt didn't settle.", "At Pt1, Vzz = +4.79 along b and η = 0.09. A coarser mesh of k-points changes it by 6%.", "At Pt2, Vzz = −3.32 along a and η = 0.70.", "At Pt3, Vzz = +2.09 along a and η = 0.32.", "At Pt4, Vzz = −2.84 at 84° to its shortest bond (to Pt) and η = 0.31. A coarser mesh of k-points changes it by 8%.", "The gradient at Pt5 didn't settle, since its Vzz of about +0.41 changes by 0.16 on a coarser mesh of k-points.", "At Pt6, Vzz = −2.16 at 52° to its shortest bond (to Pt) and η = 0.07. A coarser mesh of k-points changes it by 7%.", "At Pt7, Vzz = +2.04 at 49° to its shortest bond (to Pt) and η = 0.71. A coarser mesh of k-points changes it by 15%.", "By Löwdin's projections, Pt1's d orbitals hold 9.01 electrons, and dxy + dx²−y² − (dxz + dyz)/2 − dz² is +0.13, with z along the axis of Vzz; Pt2's d orbitals hold 8.99 electrons, and dxy + dx²−y² − (dxz + dyz)/2 − dz² is −0.06, with z along the axis of Vzz; Pt4's d orbitals hold 8.98 electrons, and dxy + dx²−y² − (dxz + dyz)/2 − dz² is −0.05, with z along the axis of Vzz. These counts move charge from anions to cations, so they compare only between sites with like neighbours, and to about 0.03 electron. A positive imbalance makes Vzz more positive, but uneven p orbitals, which aren't counted, often outweigh it.", "Vzz at other sites: Ag1 +1.67, Ag2 +1.14.", "At another element's site that isn't called unsure, a coarser mesh of k-points may change the gradient by up to a quarter, or by 0.04 × 10²¹ V/m² where it is small."]}, "run_times": {"this_property": ["r²SCAN single point with electric field gradients, 2 runs (16 atoms, 800 eV cutoff): 1.8 min (768 k-points) and 3.0 min (392 k-points) on 16 vCPUs.", "r²SCAN single point (16 atoms, 392 k-points): 34 s on 16 vCPUs (AMD EPYC).", "Together these used 85 vCPU-minutes."]}}